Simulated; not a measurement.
{"formula": "KRaCuF6", "space_group": "P312", "property": "effective masses", "method": {"name": "r²SCAN without spin–orbit coupling or phonons, as the bare bands' conductivity masses, averaged over each edge's carriers at 300 K", "program": "The DFT code and BoltzTraP2 26.3.1"}, "notes": ["A carrier's mass is the harmonic mean over directions.", "The distance to the next band is the least at one k-point, among the states within 0.1 eV of the edge.", "Spin–orbit coupling on its heavy atoms can change the masses markedly.", "The moments are held in their order, which a real crystal may have lost at 300 K. Another order, even of nearly the same energy, can halve or double a heavy mass.", "Values are capped at 50 mₑ. A heavier mass is only rough, and the interpolation's noise can make it far too light.", "The remaining notes are on the crystal's structure and ground state.", "Nearly all the compounds of Ra from which the hull is built are copies of like elements' compounds, so a missing competing phase is likelier than usual.", "r²SCAN can choose the wrong magnetic order, or give one to a crystal that really has none."], "caution": "Some of these results are doubtful; see the notes after them.", "values": {"electron_mass_mₑ": "over 50", "electron_masses_by_direction_mₑ": {"in the ab plane": "over 50", "along c": "over 50"}, "electron_density_of_states_mass_mₑ": 45, "effective_density_of_conduction_states_at_300_K_per_cm3": 7.6e+21, "distance_to_the_next_conduction_band_of_its_spin_eV": 0.0, "hole_mass_mₑ": "over 50", "hole_masses_by_direction_mₑ": {"in the ab plane": "over 50", "along c": "over 50"}, "hole_density_of_states_mass_mₑ": 40, "effective_density_of_valence_states_at_300_K_per_cm3": 6.4e+21, "distance_to_the_next_valence_band_of_its_spin_eV": 0.0}, "structure": {"cell": {"a": 5.979, "c": 5.317}, "sites": [["K", "1a", 0, 0, 0], ["Ra", "1d", "1/3", "2/3", 0.5], ["Cu", "1e", "2/3", "1/3", 0], ["F", "6l", 0.4125, 0.0686, 0.2067]], "relaxed_in": "r²SCAN", "starting_structure": "a guess, made by putting other elements into a known structure and scaling its cell"}, "ground_state": {"method": "r²SCAN", "program": "dft", "energy_above_hull_meV_per_atom": 63, "magnetic_order": "antiferromagnetic"}, "notes_on_the_results": {"notes": ["Electrons: 700 mₑ in the ab plane and 2600 along c, with a harmonic mean of 930. Their density-of-states mass, with all bands and valleys, is 45.3 mₑ. At the edge's own wavevector, the next band of its spin lies 0.03 eV higher. Among the states within 0.1 eV of the edge, that vertical distance falls to zero.", "Holes: 470 mₑ in the ab plane and 93 along c, with a harmonic mean of 200. Their density-of-states mass, with all bands and valleys, is 40.4 mₑ. At the edge's own wavevector, the next band of its spin lies 0.02 eV lower. Among the states within 0.1 eV of the edge, that vertical distance falls to zero.", "The gap of these bands, 2.32 eV, is well under HSE06's, 4.28, but HSE06 can overstate the gaps of such compounds, so either may be the nearer.", "The magnetic cell is twice as large as the crystal's primitive cell. That folds the bands, so the next band can be the same one, brought from another wavevector.", "The remaining notes are on the crystal's structure and ground state.", "Without a U, the gap in r²SCAN of a compound with moments on an open d shell can be several times too narrow."], "on_the_method": {"known_error": "We have no test on magnets or on bands as narrow as its electrons' and holes', whose masses depend strongly on the functional, and whose real carriers often hop as small polarons."}}, "run_times": {"this_property": ["r²SCAN single point with band energies, 5 runs (18 atoms, 150 k-points, spin-polarised): from 20 s (bands at 28 k-points) to 5.8 min (bands at 320 k-points) on 16 vCPUs, summing to 8.6 min.", "BoltzTraP2, band interpolation and Boltzmann transport (18 atoms, 10 bands, 28 irreducible k-points): 4 s on 4 vCPUs (AMD EPYC).", "Together these used 2.3 vCPU-hours."]}}